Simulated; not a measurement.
{"material": "P4₂/mnm MoO₂(100) on P4₂/mnm FeF₂(101)", "family": "metals on semiconductors and insulators", "design": {"substrate": "FeF2", "film": "MoO2 P4_2/mnm", "fit": 1}, "method": "One abrupt interface between two stoichiometric slabs in vacuum, at 0 K, with the film strained to the substrate. Indices are on the axes of each space group's standard setting. Each crystal was relaxed beforehand in r²SCAN+rVV10 in VASP. The learned potential PET-MAD ranked its faces and endings, and with D3 chose the arrangement, and but for magnetic metals and some other magnets set the film's thinning and inner displacements and each slab's far face, which DFT holds as they are. r²SCAN+rVV10 in our DFT code (PAW, 480 eV, dipole correction) relaxed up to 6 Å on each side of the interface, and the same atoms of each slab alone, for up to three pairs of endings. The values are those of the pair with the highest work of separation less the cost of its two cuts, which is the potential's less what the bare slabs gain in DFT. Band edges are those of the unstrained bulk crystals in HSE06, plus any spin–orbit shift from r²SCAN in VASP, lined up by the atoms' potentials in each slab's middle, and followed to the interface along any field there.", "check_against_measurements": {"summary": "The barriers were compared with published measurements on 249 pairs, whatever face was measured and with a pair's two barriers related by its measured gap, and were 0.45 eV off for electrons and 0.53 for holes (root mean square), with the largest misses on wide gaps. Their differences between two substrates under one metal beat predicting none, though for electrons only narrowly without the gaps of over 5 eV, but those between two metals on one substrate didn't: they were 0.44 eV off against 0.38, though 70% of those measured at 0.2 eV or more had the right sign. The works were compared with those of 62 pairs, mostly from liquid drops on ceramics or glass and then raised by 28% (the median by which the solid metals' calculated surface energies exceed their liquids' measured surface tensions), and were 0.76 J/m² too high on average, most of all on nitrides, SiC and diamond, and their differences were worse than predicting none (1.04 against 0.54 J/m²). The dipole is unchecked. Where two metals' barriers were calculated to differ by 0.65 eV or more, the measured difference was typically a third of that, so a ranking of metals is the calculation's, and may not hold in real contacts. The 25 electron barriers that were calculated at 0.6 eV or less, with 1.5 eV or more for holes, were 0.5 eV too low on average. About a fifth of the library was added after this comparison: most of its magnets, ordered alloys and semimetals, every crystal of over 24 atoms, and those with Pr, Nd or a noble gas. Eleven electron barriers with those metals, seven of them Cr's, were then 0.77 eV off, or 0.43 without Cr on BN, which was 2.2 eV too low. Three more were stopped unfinished.", "properties": {"electron barrier": {"bar": "missed, with an error in a change of substrate of 0.63 eV, against a bar of 0.40 and 1.31 for predicting no change", "least_change_taken_as_resolved": "0.65 eV"}, "hole barrier": {"bar": "missed, with an error in a change of substrate of 0.80 eV, against a bar of 0.40 and 1.71 for predicting no change", "least_change_taken_as_resolved": "0.8 eV"}}, "failed": {"a barrier's change between two metals on one substrate": "an error of 0.44 eV, against a bar of 0.40 and 0.38 for predicting no change", "work of separation": "an error in a change of 1.04 J/m², against a bar of 0.45 and 0.54 for predicting no change"}}, "known_limit": "Against measurements of liquid metals on crystals with a gap, this method's works of separation did worse than predicting no change. They are those of ideal, clean faces, and can be many times the measured ones, above all on diamond, SiC and nitrides.", "warnings": ["HSE06 can miss a magnet's gap by over 1 eV. It makes those of iron(III)'s and chromium(III)'s oxides too wide, and those of manganese(II)'s compounds too narrow.", "MoO₂ is taken to have no magnetic order, and so has no spin here, whether or not r²SCAN would give it a moment.", "Nothing tests how far the two crystals would react in time, or whether this interface could be grown. Other faces, endings or oxygen contents can give very different values."], "caution": "Some of these results are doubtful; see the notes after them.", "substrate": {"formula": "FeF2", "space_group": "P4_2/mnm", "lattice_lengths_A": [4.618, 4.618, 3.331], "face": "(101)", "cells_in_the_ending": 1, "outer_planes_before_relaxing": "F₂, Fe₂ at 0.8 Å, F₂ at 1.6 Å, F₂ at 2.7 Å", "on_the_relaxed_bare_face": "each element's outermost atom lies at a depth of 0.0 Å for F and 0.8 Å for Fe", "space_group_note": "The group is that without the spins. The cell was relaxed in a magnetic order of lower symmetry.", "hse06_gap_eV": 3.71, "r2scan_rvv10_gap_without_spin_orbit_coupling_eV": 1.29, "spin_orbit_coupling_included": false, "bare_ionisation_energy_eV": 5.98, "bare_electron_affinity_eV": 2.27}, "film": {"formula": "MoO2", "space_group": "P4_2/mnm", "lattice_lengths_A": [4.912, 4.912, 2.706], "face": "(100)", "cells_in_the_ending": 1, "outer_planes_before_relaxing": "O, Mo at 1.1 Å, O at 2.1 Å, O at 2.5 Å", "on_the_relaxed_bare_face": "each element's outermost atom lies at a depth of 0.0 Å for O and 1.3 Å for Mo", "note": "The lattice lengths are the unstrained crystal's, and the bare levels the strained film's.", "bare_work_function_eV": 6.25}, "fit": "4 cells of MoO₂(100) on 2 of FeF₂(101), with [01-1] along [10-1], in 52.6 Å² and 168 atoms; the film is strained by +2.4% and −3.4% in the plane and +0.8% along its normal", "values": {"electron_barrier_eV": 2.05, "hole_barrier_eV": 1.66, "work_of_separation_J_per_m2": 1.99, "shortest_distance_across_A": 1.88, "interface_dipole_eV": 1.93}, "standard_errors": {}, "definitions": {"electron_barrier_eV": "The substrate's conduction edge less the Fermi level.", "hole_barrier_eV": "The Fermi level less the substrate's valence edge.", "work_of_separation_J_per_m2": "The energy to part the interface into two relaxed slabs, with the film still strained.", "shortest_distance_across_A": "The shortest distance between an atom of the substrate and one of the film.", "interface_dipole_eV": "How far joining raises the film's levels against the substrate's, from where a common vacuum level puts them."}, "search": ["the learned potential PET-MAD, with D3's dispersion, relaxed 32 placings, and has a work of separation of 1.63 J/m² for this one", "FeF₂ ends, before relaxing and in one cell of its face, in F₂, Fe₂ at 0.8 Å, F₂ at 1.6 Å, F₂ at 2.7 Å", "MoO₂ ends, before relaxing and in one cell of its face, in O, Mo at 1.1 Å, O at 2.1 Å, O at 2.5 Å", "the potential has no spin, and was given Zn in place of Fe"], "other_endings": [], "bonding": "shortest distance across 1.88 Å (O–Fe, the film's atom first); contacts within 1.17 times their covalent radii and 0.7 Å of both atoms' shortest: O–Fe 11.4 per nm² at 1.88–2.16 Å, Mo–F 7.6 per nm² at 1.98–2.29 Å", "magnetism": ["bulk FeF₂ is antiferromagnetic, with 3.7 µB on Fe, which came lowest from 7 collinear starts in VASP's r²SCAN before it was relaxed; longer and non-collinear orders weren't tried, and the real crystal's may differ", "in our DFT code's spheres, which differ from VASP's, its magnetic atoms nearest the interface have 3.4 to 3.5 µB on Fe, against 3.3 µB on Fe at the bare face; inside the slab they have 3.4 µB on Fe", "FeF₂'s cells are counted as magnetic ones, and its slab's moments needn't cancel", "with spins started as in the bulk, the joined cell has 0.7 µB, and its parts 0.0"], "moments_of_the_structures_atoms_bohr_magnetons": [0.01, -0.01, 3.32, -3.32, -0.01, 0.01, -0.03, 0.03, 3.39, -3.39, -0.02, 0.02, -0.01, 0.01, 3.38, -3.38, -0.0, 0.0, -0.0, 0.0, 3.38, -3.38, -0.0, 0.0, -0.0, 0.0, 3.38, -3.38, -0.0, 0.0, -0.0, 0.0, 3.38, -3.38, -0.0, 0.0, -0.01, 0.0, 3.38, -3.38, -0.0, 0.01, -0.01, 0.01, 3.39, -3.4, -0.01, 0.01, -0.04, 0.04, 3.51, -3.46, 0.05, 0.03, 0.01, -0.01, 3.32, -3.32, -0.01, 0.01, -0.03, 0.03, 3.39, -3.39, -0.02, 0.02, -0.01, 0.01, 3.38, -3.38, -0.0, 0.0, -0.0, 0.0, 3.38, -3.38, -0.0, 0.0, -0.0, 0.0, 3.38, -3.38, -0.0, 0.0, -0.0, 0.0, 3.38, -3.38, -0.0, 0.0, -0.01, 0.01, 3.38, -3.38, -0.01, 0.0, -0.01, 0.01, 3.41, -3.41, -0.01, 0.02, -0.04, 0.05, 3.47, -3.4, -0.01, -0.05, -0.01, 0.01, 0.0, 0.0, -0.63, -0.0, 0.01, 0.59, -0.0, -0.0, 0.01, 0.0, -0.0, -0.03, -0.08, 0.01, -0.01, -0.0, 0.0, 0.63, -0.0, -0.01, -0.52, 0.0, 0.01, 0.01, -0.0, -0.0, 0.02, -0.02, -0.01, 0.01, 0.0, 0.0, -0.62, 0.0, 0.0, 0.59, -0.0, 0.0, -0.02, -0.0, 0.01, -0.08, 0.1, 0.01, -0.01, -0.0, 0.0, 0.63, -0.01, -0.01, -0.51, 0.01, 0.01, 0.02, 0.0, 0.0, 0.22, 0.09], "structure": {"cell_A": [[0.0, 5.694, 0.0], [-9.237, 0.0, 0.0], [0.0, 0.0, 50.4]], "symbols": "F F Fe Fe F F F F Fe Fe F F F F Fe Fe F F F F Fe Fe F F F F Fe Fe F F F F Fe Fe F F F F Fe Fe F F F F Fe Fe F F F F Fe Fe F F F F Fe Fe F F F F Fe Fe F F F F Fe Fe F F F F Fe Fe F F F F Fe Fe F F F F Fe Fe F F F F Fe Fe F F F F Fe Fe F F F F Fe Fe F F O Mo O O Mo O O Mo O O Mo O O Mo O O Mo O O Mo O O Mo O O Mo O O Mo O O Mo O O Mo O O Mo O O Mo O O Mo O O Mo O O Mo O O Mo O O Mo O O Mo O", "substrate_atoms": 108, "positions_from_the_learned_potential_A": [[-3.26, 2.62, 7.34], [-3.68, 5.47, 7.34], [-4.47, 3.9, 8.13], [-2.46, 1.06, 8.13], [-1.38, 5.05, 8.82], [-0.93, 2.2, 8.82], [-3.22, 0.87, 9.97], [-3.7, 3.71, 9.97], [-4.66, 2.07, 10.68], [-2.27, 4.92, 10.68], [-1.4, 3.28, 11.48], [-0.91, 0.43, 11.48], [-3.23, 4.87, 12.49], [-3.7, 2.02, 12.49], [-4.62, 0.3, 13.31], [-2.31, 3.15, 13.31], [-1.39, 1.43, 14.12], [-0.92, 4.28, 14.12], [-3.23, 2.92, 15.19], [-3.7, 0.07, 15.19], [-4.62, 4.05, 16.01], [-2.31, 1.2, 16.01], [-1.39, 5.18, 16.82], [-0.92, 2.33, 16.82], [-3.23, 0.97, 17.89], [-3.7, 3.82, 17.89], [-4.62, 2.1, 18.71], [-2.31, 4.95, 18.71], [-1.39, 3.23, 19.52], [-0.92, 0.38, 19.52], [-3.23, 4.72, 20.6], [-3.7, 1.87, 20.6], [-4.62, 0.15, 21.41], [-2.31, 3.0, 21.41], [-1.39, 1.28, 22.22], [-0.92, 4.13, 22.22], [-3.23, 2.77, 23.3], [-3.7, 5.61, 23.3], [-4.62, 3.9, 24.11], [-2.31, 1.05, 24.11], [-1.39, 5.02, 24.92], [-0.92, 2.18, 24.92], [-3.28, 0.85, 25.91], [-3.68, 3.7, 25.93], [-4.6, 2.1, 26.72], [-2.36, 4.94, 26.73], [-1.22, 3.44, 27.65], [-1.05, 0.56, 27.53], [-3.27, 4.78, 28.53], [-3.53, 1.98, 28.45], [-4.56, 0.5, 29.39], [-2.13, 3.16, 29.38], [-8.0, 0.43, 30.71], [-1.15, 4.8, 30.44], [-7.87, 2.62, 7.34], [-8.3, 5.47, 7.34], [-9.09, 3.9, 8.13], [-7.08, 1.06, 8.13], [-6.0, 5.05, 8.82], [-5.55, 2.2, 8.82], [-7.84, 0.87, 9.97], [-8.32, 3.71, 9.97], [-0.04, 2.07, 10.68], [-6.89, 4.92, 10.68], [-6.02, 3.28, 11.48], [-5.53, 0.43, 11.48], [-7.85, 4.87, 12.49], [-8.32, 2.02, 12.49], [-0.0, 0.3, 13.31], [-6.93, 3.15, 13.31], [-6.01, 1.43, 14.12], [-5.54, 4.28, 14.12], [-7.85, 2.92, 15.19], [-8.32, 0.07, 15.19], [-0.0, 4.05, 16.01], [-6.93, 1.2, 16.01], [-6.01, 5.18, 16.82], [-5.54, 2.33, 16.82], [-7.85, 0.97, 17.89], [-8.32, 3.82, 17.89], [-0.0, 2.1, 18.71], [-6.93, 4.95, 18.71], [-6.01, 3.23, 19.52], [-5.54, 0.38, 19.52], [-7.85, 4.72, 20.6], [-8.32, 1.87, 20.6], [-0.0, 0.15, 21.41], [-6.93, 3.0, 21.41], [-6.01, 1.28, 22.22], [-5.54, 4.13, 22.22], [-7.85, 2.77, 23.3], [-8.32, 5.61, 23.3], [-0.0, 3.9, 24.11], [-6.93, 1.05, 24.11], [-6.01, 5.02, 24.92], [-5.54, 2.18, 24.92], [-7.84, 0.87, 25.92], [-8.27, 3.72, 25.9], [-9.23, 2.12, 26.67], [-6.89, 4.97, 26.7], [-5.91, 3.39, 27.6], [-5.61, 0.56, 27.7], [-7.95, 4.75, 28.4], [-8.26, 1.86, 28.39], [-0.05, 0.27, 29.19], [-7.02, 3.15, 29.21], [-5.75, 2.02, 30.42], [-3.36, 3.16, 30.88], [-0.6, 0.9, 43.06], [-8.78, 1.77, 41.73], [-8.22, 3.49, 40.88], [-8.17, 0.58, 40.45], [-8.79, 4.65, 39.3], [-7.07, 4.42, 38.3], [-0.16, 0.15, 37.94], [-8.79, 1.78, 36.86], [-8.18, 3.38, 35.8], [-8.15, 0.52, 35.41], [-8.89, 4.54, 34.41], [-7.11, 4.51, 33.34], [-0.18, 0.13, 33.01], [-8.89, 1.71, 31.91], [-8.01, 3.18, 30.91], [-2.91, 5.17, 43.06], [-1.86, 0.35, 41.73], [-1.29, 2.07, 40.88], [-1.24, 4.85, 40.45], [-1.86, 3.23, 39.3], [-0.15, 3.0, 38.3], [-2.47, 4.42, 37.94], [-1.86, 0.36, 36.86], [-1.23, 2.02, 35.79], [-1.25, 4.87, 35.49], [-1.79, 3.32, 34.38], [-0.2, 2.96, 33.24], [-2.46, 4.55, 32.96], [-1.79, 0.52, 31.97], [-1.11, 1.75, 30.52], [-5.22, 3.75, 43.06], [-4.17, 4.62, 41.73], [-3.6, 0.64, 40.88], [-3.55, 3.43, 40.45], [-4.17, 1.8, 39.3], [-2.45, 1.58, 38.3], [-4.78, 3.0, 37.94], [-4.17, 4.63, 36.86], [-3.56, 0.53, 35.81], [-3.52, 3.37, 35.42], [-4.25, 1.67, 34.43], [-2.48, 1.67, 33.32], [-4.81, 2.94, 33.08], [-4.27, 4.52, 31.97], [-3.47, 0.32, 30.97], [-7.53, 2.33, 43.06], [-6.48, 3.19, 41.73], [-5.91, 4.91, 40.88], [-5.86, 2.0, 40.45], [-6.48, 0.38, 39.3], [-4.76, 0.15, 38.3], [-7.09, 1.58, 37.94], [-6.48, 3.21, 36.86], [-5.85, 4.87, 35.8], [-5.86, 2.02, 35.5], [-6.41, 0.48, 34.4], [-4.8, 0.07, 33.31], [-7.1, 1.67, 32.95], [-6.4, 3.36, 32.03], [-5.71, 4.66, 30.68]], "relaxed_positions_A": [[-3.26, 2.62, 7.34], [-3.68, 5.47, 7.34], [-4.47, 3.9, 8.13], [-2.46, 1.06, 8.13], [-1.38, 5.05, 8.82], [-0.93, 2.2, 8.82], [-3.22, 0.87, 9.97], [-3.7, 3.71, 9.97], [-4.66, 2.07, 10.68], [-2.27, 4.92, 10.68], [-1.4, 3.28, 11.48], [-0.91, 0.43, 11.48], [-3.23, 4.87, 12.49], [-3.7, 2.02, 12.49], [-4.62, 0.3, 13.31], [-2.31, 3.15, 13.31], [-1.39, 1.43, 14.12], [-0.92, 4.28, 14.12], [-3.23, 2.92, 15.19], [-3.7, 0.07, 15.19], [-4.62, 4.05, 16.01], [-2.31, 1.2, 16.01], [-1.39, 5.18, 16.82], [-0.92, 2.33, 16.82], [-3.23, 0.97, 17.89], [-3.7, 3.82, 17.89], [-4.62, 2.1, 18.71], [-2.31, 4.95, 18.71], [-1.39, 3.23, 19.52], [-0.92, 0.38, 19.52], [-3.23, 4.72, 20.6], [-3.7, 1.87, 20.6], [-4.62, 0.15, 21.41], [-2.31, 3.0, 21.41], [-1.39, 1.28, 22.22], [-0.92, 4.13, 22.22], [-3.23, 2.77, 23.3], [-3.7, 5.61, 23.3], [-4.62, 3.9, 24.11], [-2.31, 1.05, 24.11], [-1.39, 5.02, 24.92], [-0.92, 2.18, 24.92], [-3.31, 0.83, 25.94], [-3.64, 3.69, 25.96], [-4.58, 2.05, 26.83], [-2.35, 4.91, 26.83], [-1.25, 3.3, 27.66], [-1.03, 0.47, 27.58], [-3.31, 4.62, 28.62], [-3.5, 1.8, 28.56], [-4.65, 0.35, 29.57], [-2.13, 3.1, 29.52], [-7.94, 0.3, 30.87], [-1.13, 4.77, 30.44], [-7.87, 2.62, 7.34], [-8.3, 5.47, 7.34], [-9.09, 3.9, 8.13], [-7.08, 1.06, 8.13], [-6.0, 5.05, 8.82], [-5.55, 2.2, 8.82], [-7.84, 0.87, 9.97], [-8.32, 3.71, 9.97], [-0.04, 2.07, 10.68], [-6.89, 4.92, 10.68], [-6.02, 3.28, 11.48], [-5.53, 0.43, 11.48], [-7.85, 4.87, 12.49], [-8.32, 2.02, 12.49], [0.0, 0.3, 13.31], [-6.93, 3.15, 13.31], [-6.01, 1.43, 14.12], [-5.54, 4.28, 14.12], [-7.85, 2.92, 15.19], [-8.32, 0.07, 15.19], [0.0, 4.05, 16.01], [-6.93, 1.2, 16.01], [-6.01, 5.18, 16.82], [-5.54, 2.33, 16.82], [-7.85, 0.97, 17.89], [-8.32, 3.82, 17.89], [0.0, 2.1, 18.71], [-6.93, 4.95, 18.71], [-6.01, 3.23, 19.52], [-5.54, 0.38, 19.52], [-7.85, 4.72, 20.6], [-8.32, 1.87, 20.6], [0.0, 0.15, 21.41], [-6.93, 3.0, 21.41], [-6.01, 1.28, 22.22], [-5.54, 4.13, 22.22], [-7.85, 2.77, 23.3], [-8.32, 5.61, 23.3], [0.0, 3.9, 24.11], [-6.93, 1.05, 24.11], [-6.01, 5.02, 24.92], [-5.54, 2.18, 24.92], [-7.88, 0.86, 25.95], [-8.21, 3.71, 25.92], [-9.2, 2.09, 26.77], [-6.91, 4.92, 26.8], [-5.89, 3.28, 27.68], [-5.61, 0.41, 27.76], [-8.05, 4.7, 28.48], [-8.15, 1.85, 28.51], [-0.02, 0.4, 29.4], [-6.92, 3.3, 29.46], [-5.75, 1.91, 30.4], [-3.44, 3.07, 30.95], [-0.59, 0.87, 43.15], [-8.78, 1.74, 41.82], [-8.22, 3.46, 40.97], [-8.16, 0.55, 40.54], [-8.78, 4.62, 39.38], [-7.07, 4.39, 38.39], [-0.16, 0.12, 38.03], [-8.78, 1.76, 36.95], [-8.18, 3.35, 35.88], [-8.14, 0.48, 35.5], [-8.9, 4.49, 34.48], [-7.13, 4.51, 33.43], [-0.21, 0.09, 33.13], [-8.91, 1.66, 32.01], [-8.07, 3.15, 30.99], [-2.9, 5.14, 43.15], [-1.85, 0.32, 41.82], [-1.29, 2.04, 40.97], [-1.23, 4.82, 40.54], [-1.85, 3.2, 39.38], [-0.14, 2.97, 38.39], [-2.47, 4.39, 38.03], [-1.86, 0.33, 36.95], [-1.22, 1.98, 35.86], [-1.25, 4.83, 35.58], [-1.78, 3.28, 34.47], [-0.21, 2.94, 33.31], [-2.49, 4.51, 33.04], [-1.79, 0.48, 32.06], [-1.15, 1.76, 30.56], [-5.21, 3.72, 43.15], [-4.16, 4.59, 41.82], [-3.6, 0.61, 40.97], [-3.54, 3.4, 40.54], [-4.16, 1.77, 39.38], [-2.45, 1.55, 38.39], [-4.78, 2.97, 38.03], [-4.17, 4.6, 36.95], [-3.56, 0.5, 35.88], [-3.52, 3.33, 35.5], [-4.27, 1.64, 34.49], [-2.5, 1.65, 33.41], [-4.84, 2.94, 33.18], [-4.3, 4.48, 32.06], [-3.44, 0.27, 31.01], [-7.52, 2.3, 43.15], [-6.47, 3.17, 41.82], [-5.91, 4.88, 40.97], [-5.85, 1.98, 40.54], [-6.47, 0.35, 39.38], [-4.76, 0.12, 38.39], [-7.08, 1.55, 38.03], [-6.47, 3.18, 36.95], [-5.84, 4.83, 35.87], [-5.87, 1.98, 35.6], [-6.41, 0.44, 34.47], [-4.82, 0.09, 33.34], [-7.12, 1.67, 33.05], [-6.41, 3.32, 32.09], [-5.71, 4.66, 30.61]], "largest_force_eV_per_A": 0.067}, "notes_on_the_results": {"warnings": ["The slab of FeF₂ carries a field, by which its levels are put 0.20 eV higher at the interface than in its middle. The values are less sure for that.", "FeF₂'s d shells can be filled in several ways of nearly equal energy, and no lower one was sought, in the bulk or in a slab. Its gap and the work are less sure for that.", "The joined cell has rearranged, moving an atom of F in FeF₂ by 2.9 Å, and another search could end elsewhere.", "The crystals have begun to react or mix, and the values include that. These atoms have lost at least half of their shortest bonds to their own crystal, and are bonded to the other: 2 F of FeF₂ (from Fe to Mo)."]}, "run_times": ["structure search with the learned potential PET-MAD and D3 (168 atoms): 395 s on 16 vCPUs (Intel Xeon).", "r²SCAN+rVV10 potentials and edges of a bulk crystal in our DFT code (6 atoms): 6 s on 16 vCPUs (AMD EPYC).", "HSE06 band edges of a bulk crystal in our DFT code (6 atoms): 11 s on 16 vCPUs (AMD EPYC).", "r²SCAN+rVV10 relaxation of a slab in our DFT code, 4 runs (60 to 168 atoms): 343 to 4,211 s each on 16 vCPUs (AMD EPYC, Intel Xeon).", "r²SCAN+rVV10 single point of a slab in our DFT code, 2 runs (108 to 168 atoms): 379 to 1,187 s each on 60 vCPUs (Intel Xeon).", "r²SCAN+rVV10 single point of a slab in our DFT code (60 atoms): 121 s on 16 vCPUs (Intel Xeon)."]}